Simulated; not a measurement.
{"series": "Adsorption of compounds of Ga on hydroxylated monoclinic HfO₂(-111), with 2.3 terminal OH and 2.3 bridging OH per nm²", "what_changes": "the ligands", "about": "These values are gathered from the members' own records, and the series may have further members that aren't given here. A pair of members is compared in the methods that have both. The methods disagree on it if two put it in opposite orders, each by more than any stated margin, and it's otherwise too close to tell if one is within that margin. Signs are counted likewise. A percentage is null where the mean size is within the margin. Agreement between methods doesn't show that they're right.", "quantities": [{"quantity": "adsorption energy, in eV", "methods_and_checks": ["Plane-wave PAW DFT, with one adsorbate in a periodic slab's cell. A learned potential proposed the poses, r²SCAN+rVV10 relaxed the best, and the other functionals took its lowest structure, which they relaxed again on metals and left as it was elsewhere, so another form may be lower in them. Each value is for the lowest structure found in which the adsorbate stays whole, counted from the clean slab and the free adsorbate, and is negative for binding. A member that reacted in every start, or in effect in its lowest structure, is missing. Reactions weren't searched for and no barrier was calculated, so a member with no remark on a lower product may be only metastable too. Members can also differ in their cell, as each one's coverage shows, and unlike surfaces in their slab's thickness and in how fully they're ended."], "members": [{"member": "GaCl3", "note": "0.8 per nm²; Cl bonded to the surface's Hf at 2.74 Å; counted from the monomer, though its vapour can be largely dimers; its class is unchecked against measurements", "r²SCAN+rVV10": -2.71, "rev-vdW-DF2": -2.28, "RPBE-D3": -2.09, "HSE06-D3": -2.86, "ωB97M-V": -2.73}, {"member": "GaMe3", "note": "0.8 per nm²; Ga bonded to the surface's O at 2.07 Å; its class is unchecked against measurements", "r²SCAN+rVV10": -1.34, "rev-vdW-DF2": -0.99, "RPBE-D3": -0.95, "HSE06-D3": -1.36, "ωB97M-V": -1.35}, {"member": "GaEt3", "note": "0.8 per nm²; Ga bonded to the surface's O at 2.08 Å; its class is unchecked against measurements", "r²SCAN+rVV10": -1.61, "rev-vdW-DF2": -1.24, "RPBE-D3": -1.27, "HSE06-D3": -1.71, "ωB97M-V": -1.63}], "agreement": {"margin": 0.05, "all methods": {"on_each_member's_sign": {"agree": 3, "disagree": 0}, "on_each_pair's_order": {"agree": 3, "disagree": 0}}, "rev-vdW-DF2 against r²SCAN+rVV10": {"on_each_member's_sign": {"agree": 3, "disagree": 0}, "on_each_pair's_order": {"agree": 3, "disagree": 0}, "mean_difference": 0.383, "mean_absolute_difference_as_percent_of_the_mean_size": 20.3, "mean_absolute_difference_in_changes_between_members_as_percent_of_their_mean_size": 5.8}, "RPBE-D3 against r²SCAN+rVV10": {"on_each_member's_sign": {"agree": 3, "disagree": 0}, "on_each_pair's_order": {"agree": 3, "disagree": 0}, "mean_difference": 0.45, "mean_absolute_difference_as_percent_of_the_mean_size": 23.9, "mean_absolute_difference_in_changes_between_members_as_percent_of_their_mean_size": 20.4}, "HSE06-D3 against r²SCAN+rVV10": {"on_each_member's_sign": {"agree": 3, "disagree": 0}, "on_each_pair's_order": {"agree": 3, "disagree": 0}, "mean_difference": -0.09, "mean_absolute_difference_as_percent_of_the_mean_size": 4.8, "mean_absolute_difference_in_changes_between_members_as_percent_of_their_mean_size": 9.5}, "ωB97M-V against r²SCAN+rVV10": {"on_each_member's_sign": {"agree": 3, "disagree": 0}, "on_each_pair's_order": {"agree": 3, "disagree": 0}, "mean_difference": -0.0167, "mean_absolute_difference_as_percent_of_the_mean_size": 0.9, "mean_absolute_difference_in_changes_between_members_as_percent_of_their_mean_size": 0.7}}}]}